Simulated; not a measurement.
{"series": "Adsorption of the compounds MCl3 on bare wurtzite ZnO(10-10)", "what_changes": "the central atom M", "about": "These values are gathered from the members' own records, and the series may have further members that aren't given here. A pair of members is compared in the methods that have both. The methods disagree on it if two put it in opposite orders, each by more than any stated margin, and it's otherwise too close to tell if one is within that margin. Signs are counted likewise. A percentage is null where the mean size is within the margin. Agreement between methods doesn't show that they're right.", "quantities": [{"quantity": "adsorption energy, in eV", "methods_and_checks": ["Plane-wave PAW DFT, with one adsorbate in a periodic slab's cell. A learned potential proposed the poses, r²SCAN+rVV10 relaxed the best, and the other functionals took its lowest structure, which they relaxed again on metals and left as it was elsewhere, so another form may be lower in them. Each value is for the lowest structure found in which the adsorbate stays whole, counted from the clean slab and the free adsorbate, and is negative for binding. A member that reacted in every start, or in effect in its lowest structure, is missing. Reactions weren't searched for and no barrier was calculated, so a member with no remark on a lower product may be only metastable too. Members can also differ in their cell, as each one's coverage shows, and unlike surfaces in their slab's thickness and in how fully they're ended."], "members": [{"member": "BCl3", "note": "0.7 per nm²; B bonded to the surface's O at 1.41 Å; the search also met a lower product of a reaction, at -2.99 eV in r²SCAN+rVV10; its class is unchecked against measurements", "r²SCAN+rVV10": -2.63, "rev-vdW-DF2": -2.3, "RPBE-D3": -2.27, "HSE06-D3": -2.77, "ωB97M-V": -2.78}, {"member": "AlCl3", "note": "0.7 per nm²; Al bonded to the surface's O at 1.87 Å; counted from the monomer, though its vapour can be largely dimers; its class is unchecked against measurements", "r²SCAN+rVV10": -3.75, "rev-vdW-DF2": -3.31, "RPBE-D3": -3.39, "HSE06-D3": -3.89, "ωB97M-V": -3.87}, {"member": "GaCl3", "note": "0.7 per nm²; Ga bonded to the surface's O at 1.96 Å; counted from the monomer, though its vapour can be largely dimers; its class is unchecked against measurements", "r²SCAN+rVV10": -3.11, "rev-vdW-DF2": -2.63, "RPBE-D3": -2.72, "HSE06-D3": -3.15, "ωB97M-V": -3.14}, {"member": "InCl3", "note": "0.7 per nm²; In bonded to the surface's O at 2.15 Å; counted from the monomer, though its vapour can be largely dimers; its class is unchecked against measurements", "r²SCAN+rVV10": -3.62, "rev-vdW-DF2": -3.03, "RPBE-D3": -3.07, "HSE06-D3": -3.6, "ωB97M-V": -3.6}], "agreement": {"margin": 0.05, "all methods": {"on_each_member's_sign": {"agree": 4, "disagree": 0}, "on_each_pair's_order": {"agree": 6, "disagree": 0}}, "rev-vdW-DF2 against r²SCAN+rVV10": {"on_each_member's_sign": {"agree": 4, "disagree": 0}, "on_each_pair's_order": {"agree": 6, "disagree": 0}, "mean_difference": 0.46, "mean_absolute_difference_as_percent_of_the_mean_size": 14.0, "mean_absolute_difference_in_changes_between_members_as_percent_of_their_mean_size": 21.2}, "RPBE-D3 against r²SCAN+rVV10": {"on_each_member's_sign": {"agree": 4, "disagree": 0}, "on_each_pair's_order": {"agree": 6, "disagree": 0}, "mean_difference": 0.415, "mean_absolute_difference_as_percent_of_the_mean_size": 12.7, "mean_absolute_difference_in_changes_between_members_as_percent_of_their_mean_size": 15.5}, "HSE06-D3 against r²SCAN+rVV10": {"on_each_member's_sign": {"agree": 4, "disagree": 0}, "on_each_pair's_order": {"agree": 6, "disagree": 0}, "mean_difference": -0.075, "mean_absolute_difference_as_percent_of_the_mean_size": 2.6, "mean_absolute_difference_in_changes_between_members_as_percent_of_their_mean_size": 15.0}, "ωB97M-V against r²SCAN+rVV10": {"on_each_member's_sign": {"agree": 4, "disagree": 0}, "on_each_pair's_order": {"agree": 6, "disagree": 0}, "mean_difference": -0.07, "mean_absolute_difference_as_percent_of_the_mean_size": 2.4, "mean_absolute_difference_in_changes_between_members_as_percent_of_their_mean_size": 15.5}}}]}